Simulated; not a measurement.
{"formula": "K3CaIrO6", "space_group": "R-3c", "property": "plasma frequency and Fermi velocity", "method": {"name": "r²SCAN", "program": "The DFT code and BoltzTraP2 26.3.1", "known_error": "In our tests on 28 metals, its plasma frequencies missed the measured ones by 13% in the median and were mostly too high, most of all in the magnets Fe and FeSn, at 1.7 and 2.6 times the measured."}, "notes": ["BoltzTraP2 interpolated the bands from 3668 irreducible k-points. The sums over the Fermi surface are at 300 K, without spin–orbit coupling. The plasma frequency is Drude's, unscreened. All electrons are taken to have one mean free path λ, which isn't calculated. Correlations that make electrons heavier are left out.", "These are the figures of the magnetic order that is given, and can change much with that order.", "The remaining notes are on the crystal's structure and ground state.", "Without a U, r²SCAN can turn an insulating oxide or halide with moments into a metal.", "The magnetic orders were compared without spin–orbit coupling, which is strong on Ir, and can change which is lowest.", "r²SCAN can give a metal moments that are too large, or that the real one lacks, and can choose the wrong order."], "caution": "The crystal's structure or ground state is in some doubt; see the notes after the results.", "values": {"plasma_frequency_eV": 0.79, "rms_fermi_velocity_1e5_m_per_s": 0.73, "resistivity_times_mean_free_path_1e-16_ohm_m2": 68.7, "lowest_plasma_frequency_eV": 0.53, "highest_plasma_frequency_eV": 1.14, "resistivity_times_mean_free_path_along_best_axis_1e-16_ohm_m2": 41.1, "resistivity_times_mean_free_path_along_worst_axis_1e-16_ohm_m2": 103, "spin_polarisation_of_current_percent": 100}, "structure": {"cell": {"a": 10.276, "c": 11.603}, "sites": [["K", "18e", 0.3595, 0, 0.25], ["Ca", "6a", 0, 0, 0.25], ["Ir", "6b", 0, 0, 0], ["O", "36f", 0.0159, 0.1559, 0.4008]], "relaxed_in": "r²SCAN", "starting_structure": "a guess, made by putting other elements into another crystal's structure, and relaxing or resizing it with learned potentials"}, "ground_state": {"method": "r²SCAN", "program": "dft", "energy_above_hull_meV_per_atom": 26, "magnetic_order": "ferromagnetic"}, "notes_on_the_results": {"notes": ["The plasma frequency is 0.53 eV in the ab plane and 1.14 along c, with a root mean square of 0.79.", "The resistivity times λ is 103 × 10⁻¹⁶ Ω m² in the ab plane and 41.1 along c, with a harmonic mean of 68.7.", "The mean plasma frequency is 0.79 eV for the majority spin and 0.00 eV for the minority spin, which add in squares. In these sums the two spins have 0.71 and 0.00 states per eV and atom. With one relaxation time, the current's spin polarisation is 100%, in favour of the majority spin.", "The remaining notes are on the crystal's structure and ground state.", "The Ir ions lie on a symmetry axis and, by a rough count from the net moment, may have their d level partly filled. Uniform strains that split it led to no clearly lower state, but no run started from a Jahn–Teller distortion that alternates from ion to ion. So r²SCAN could have missed a gap that needs such a distortion, or an order of the orbitals or charges."]}, "run_times": {"this_property": ["r²SCAN single point with band energies, 18 runs (22 atoms, 8×8×8 k-mesh, spin-polarised): from 40 s (bands at 320 k-points) to 2.3 min (bands at 611 k-points) on 16 vCPUs, summing to 27 min.", "BoltzTraP2, band interpolation and Boltzmann transport, 5 runs (22 atoms, 8 bands): from 3 s (35 irreducible k-points) to 12 s (1,340 irreducible k-points) on 4 vCPUs (Intel Xeon), summing to 25 s.", "BoltzTraP2, band interpolation and Boltzmann transport (22 atoms, 8 bands, 3,668 irreducible k-points): 61 s on 32 vCPUs (AMD EPYC).", "Together these used 7.7 vCPU-hours."]}}